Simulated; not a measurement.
{"series": "O in intermetallic compounds, at vacancies", "what_changes": "the host", "about": "These values are gathered from the members' own records, and the series may have further members that aren't given here. A pair of members is compared in the methods that have both. The methods disagree on it if two put it in opposite orders, each by more than any stated margin, and it's otherwise too close to tell if one is within that margin. Signs are counted likewise. A percentage is null where the mean size is within the margin. Agreement between methods doesn't show that they're right.", "quantities": [{"quantity": "the static solution energy from the guest's element, with the removed atom going to its own pure element, in eV", "methods_and_checks": ["The guest's element is taken as O₂ gas. Calculated in VASP, in an ideal crystal, at r²SCAN's structures, which began from learned potentials' searches. The other methods are single points. We found no sound measurement for this sort of guest and host, so these values are unchecked."], "members": [{"member": "Al₃Sc (Al site)", "r²SCAN": -1.89, "r²SCAN+rVV10": -1.93, "PBEsol": -1.77, "RPBE": -1.46}, {"member": "Al₃Sc (Sc site)", "r²SCAN": -0.83, "r²SCAN+rVV10": -0.83, "PBEsol": -0.63, "RPBE": -0.58}, {"member": "ScAl (Al site)", "r²SCAN": -4.11, "r²SCAN+rVV10": -4.16, "PBEsol": -3.8, "RPBE": -3.46}, {"member": "ScAl (Sc site)", "note": "The guest is hardly bound, or repelled, at the places tried near that vacancy, and one further off may bind it more.", "r²SCAN": -3.64, "r²SCAN+rVV10": -3.67, "PBEsol": -3.36, "RPBE": -3.02}, {"member": "TiAl (Al site)", "note": "That vacancy isn't a plain one: with the guest a host atom takes another element's site. Its own record lists a doubt.", "r²SCAN": -2.06, "r²SCAN+rVV10": -2.12, "PBEsol": -2.24, "RPBE": -1.7}, {"member": "TiAl (Ti site)", "note": "Its own record lists a doubt.", "r²SCAN": -2.09, "r²SCAN+rVV10": -2.14, "PBEsol": -2.19, "RPBE": -1.68}, {"member": "TiAl₃ (Al site)", "note": "Al has 2 kinds of site, and its lowest vacancy found is on the Wyckoff site 2b with or without the guest.", "r²SCAN": -1.07, "r²SCAN+rVV10": -1.1, "PBEsol": -1.07, "RPBE": -0.72}, {"member": "TiAl₃ (Ti site)", "r²SCAN": -0.59, "r²SCAN+rVV10": -0.64, "PBEsol": -0.65, "RPBE": -0.33}, {"member": "CoAl (Al site)", "note": "That vacancy isn't a plain one: with the guest a host atom takes another element's site. Its own record lists a doubt.", "r²SCAN": 1.48, "r²SCAN+rVV10": 1.4, "PBEsol": 1.08, "RPBE": 1.39}, {"member": "CoAl (Co site)", "note": "Its own record lists a doubt.", "r²SCAN": -0.97, "PBEsol": -0.92, "RPBE": -0.54}, {"member": "CoTi (Co site)", "note": "Its own record lists a doubt.", "r²SCAN": -4.21, "r²SCAN+rVV10": -4.25, "PBEsol": -3.58, "RPBE": -3.1}, {"member": "CoTi (Ti site)", "note": "That vacancy isn't a plain one: when alone a host atom takes another element's site, and with the guest a host atom takes another element's site. Its own record lists a doubt.", "r²SCAN": -3.87, "r²SCAN+rVV10": -3.87, "PBEsol": -3.14, "RPBE": -2.65}, {"member": "NiAl (Al site)", "note": "That vacancy isn't a plain one: when alone a host atom takes another element's site, and with the guest a host atom takes another element's site.", "r²SCAN": 0.21, "r²SCAN+rVV10": 0.13, "PBEsol": 0.09, "RPBE": 0.47}, {"member": "NiAl (Ni site)", "r²SCAN": -0.96, "PBEsol": -0.95, "RPBE": -0.5}, {"member": "Ni₂Al₃ (Al site)", "note": "Al has 2 kinds of site, and its lowest vacancy found is on the Wyckoff site 1a alone, and on the site 2d with the guest, so the binding energy includes that move. That vacancy isn't a plain one: with the guest a host atom takes another element's site.", "r²SCAN": -0.13, "r²SCAN+rVV10": -0.19, "PBEsol": -0.21, "RPBE": 0.01}, {"member": "Ni₂Al₃ (Ni site)", "r²SCAN": -1.55, "r²SCAN+rVV10": -1.64, "PBEsol": -1.44, "RPBE": -1.08}, {"member": "Ni₃Al (Al site)", "note": "Its own record lists a doubt.", "r²SCAN": 2.32, "r²SCAN+rVV10": 2.32, "PBEsol": 2.48, "RPBE": 2.51}, {"member": "Ni₃Al (Ni site)", "note": "Its own record lists a doubt.", "r²SCAN": 0.04, "r²SCAN+rVV10": -0.02, "PBEsol": -0.01, "RPBE": 0.38}, {"member": "CuAl₂ (Al site)", "r²SCAN": -2.96, "r²SCAN+rVV10": -2.97, "PBEsol": -2.52, "RPBE": -2.33}, {"member": "CuAl₂ (Cu site)", "r²SCAN": -2.99, "r²SCAN+rVV10": -3.07, "PBEsol": -2.7, "RPBE": -2.35}, {"member": "NbAl₃ (Al site)", "note": "Al has 2 kinds of site, and its lowest vacancy found is on the Wyckoff site 2b alone, and on the site 4d with the guest, so the binding energy includes that move.", "r²SCAN": 0.26, "r²SCAN+rVV10": 0.22, "PBEsol": 0.08, "RPBE": 0.43}, {"member": "NbAl₃ (Nb site)", "r²SCAN": -0.74, "r²SCAN+rVV10": -0.81, "PBEsol": -0.98, "RPBE": -0.56}, {"member": "Mo₃Al (Al site)", "r²SCAN": 2.03, "r²SCAN+rVV10": 1.98, "PBEsol": 1.91, "RPBE": 2.24}, {"member": "Mo₃Al (Mo site)", "r²SCAN": 1.12, "r²SCAN+rVV10": 1.09, "PBEsol": 1.1, "RPBE": 1.37}, {"member": "RuAl (Al site)", "note": "That vacancy isn't a plain one: when alone a host atom takes another element's site, and with the guest a host atom takes another element's site.", "r²SCAN": 1.85, "r²SCAN+rVV10": 1.84, "PBEsol": 2.01, "RPBE": 2.23}, {"member": "RuAl (Ru site)", "r²SCAN": -0.15, "r²SCAN+rVV10": -0.16, "PBEsol": 0.04, "RPBE": 0.36}, {"member": "RuTi (Ru site)", "r²SCAN": -1.24, "r²SCAN+rVV10": -1.27, "PBEsol": -1.37, "RPBE": -0.9}, {"member": "RuTi (Ti site)", "note": "That vacancy isn't a plain one: with the guest a host atom takes another element's site.", "r²SCAN": 1.06, "PBEsol": 0.8, "RPBE": 1.16}, {"member": "Ru₂Al₃ (Al site)", "note": "Al has 2 kinds of site, and its lowest vacancy found is on the Wyckoff site 4e with or without the guest. That vacancy isn't a plain one: with the guest a host atom takes another element's site.", "r²SCAN": 0.91, "r²SCAN+rVV10": 0.86, "PBEsol": 0.7}, {"member": "Ru₂Al₃ (Ru site)", "r²SCAN": -1.19, "r²SCAN+rVV10": -1.26, "PBEsol": -1.35, "RPBE": -0.88}, {"member": "RhAl (Al site)", "note": "That vacancy isn't a plain one: with the guest a host atom takes another element's site. Its own record lists a doubt.", "r²SCAN": 2.19, "r²SCAN+rVV10": 2.13, "PBEsol": 1.94, "RPBE": 2.15}, {"member": "RhAl (Rh site)", "note": "Its own record lists a doubt.", "r²SCAN": -0.1, "r²SCAN+rVV10": -0.18, "PBEsol": -0.23, "RPBE": 0.17}, {"member": "IrAl (Al site)", "note": "That vacancy isn't a plain one: with the guest a host atom takes another element's site. Its own record lists a doubt.", "r²SCAN": 1.96, "r²SCAN+rVV10": 1.9, "PBEsol": 1.65, "RPBE": 1.91}, {"member": "IrAl (Ir site)", "note": "Its own record lists a doubt.", "r²SCAN+rVV10": -1.13, "PBEsol": -1.17, "RPBE": -0.7}, {"member": "PtAl₂ (Al site)", "note": "In the lowest interstitial at least one of the host's atoms has left its own site, which may take a high barrier. The values assume that such an atom stays near, though it may go off altogether and leave the guest with a vacancy. By the quicker settings, the guest in the undisturbed crystal lies about 0.7 eV higher, and would have a higher solution energy, a stronger binding to vacancies and perhaps a lower barrier, by up to that much. That vacancy isn't a plain one: with the guest a host atom takes another element's site. Its own record lists a doubt.", "r²SCAN": -0.21, "r²SCAN+rVV10": -0.3, "PBEsol": -0.21, "RPBE": 0.01}, {"member": "PtAl₂ (Pt site)", "note": "In the lowest interstitial at least one of the host's atoms has left its own site, which may take a high barrier. The values assume that such an atom stays near, though it may go off altogether and leave the guest with a vacancy. By the quicker settings, the guest in the undisturbed crystal lies about 0.7 eV higher, and would have a higher solution energy, a stronger binding to vacancies and perhaps a lower barrier, by up to that much. Its own record lists a doubt.", "r²SCAN": -0.26, "r²SCAN+rVV10": -0.35, "PBEsol": -0.29, "RPBE": 0.09}, {"member": "AuAl₂ (Al site)", "note": "That vacancy isn't a plain one: with the guest a host atom takes another element's site.", "r²SCAN": -0.88, "r²SCAN+rVV10": -0.94, "PBEsol": -0.87, "RPBE": -0.78}, {"member": "AuAl₂ (Au site)", "r²SCAN": -0.78, "r²SCAN+rVV10": -0.88, "PBEsol": -0.73, "RPBE": -0.48}]}, {"quantity": "the static binding energy of an interstitial guest to the vacancy, positive where they attract, in eV", "methods_and_checks": ["Calculated in VASP, in an ideal crystal, at r²SCAN's structures, which began from learned potentials' searches. The other methods are single points. We found no sound measurement for this sort of guest and host, so these values are unchecked."], "members": [{"member": "Al₃Sc (Al site)", "r²SCAN": 0.36, "r²SCAN+rVV10": 0.38, "PBEsol": 0.47, "RPBE": 0.32}, {"member": "Al₃Sc (Sc site)", "r²SCAN": 0.25, "r²SCAN+rVV10": 0.24, "PBEsol": 0.23, "RPBE": 0.26}, {"member": "ScAl (Al site)", "r²SCAN": 0.63, "r²SCAN+rVV10": 0.62, "PBEsol": 0.58, "RPBE": 0.63}, {"member": "ScAl (Sc site)", "note": "The guest is hardly bound, or repelled, at the places tried near that vacancy, and one further off may bind it more.", "r²SCAN": -0.02, "r²SCAN+rVV10": -0.04, "PBEsol": -0.08, "RPBE": -0.01}, {"member": "TiAl (Al site)", "note": "That vacancy isn't a plain one: with the guest a host atom takes another element's site. Its own record lists a doubt.", "r²SCAN": 1.46, "r²SCAN+rVV10": 1.47, "PBEsol": 1.39, "RPBE": 1.39}, {"member": "TiAl (Ti site)", "note": "Its own record lists a doubt.", "r²SCAN": 0.5, "r²SCAN+rVV10": 0.5, "PBEsol": 0.43, "RPBE": 0.45}, {"member": "TiAl₃ (Al site)", "note": "Al has 2 kinds of site, and its lowest vacancy found is on the Wyckoff site 2b with or without the guest.", "r²SCAN": 1.36, "r²SCAN+rVV10": 1.36, "PBEsol": 1.31, "RPBE": 1.27}, {"member": "TiAl₃ (Ti site)", "r²SCAN": 1.06, "r²SCAN+rVV10": 1.06, "PBEsol": 0.92, "RPBE": 0.99}, {"member": "CoAl (Al site)", "note": "That vacancy isn't a plain one: with the guest a host atom takes another element's site. Its own record lists a doubt.", "r²SCAN": 1.91, "r²SCAN+rVV10": 1.96, "PBEsol": 2.02, "RPBE": 1.8}, {"member": "CoAl (Co site)", "note": "Its own record lists a doubt.", "r²SCAN": 2.14, "r²SCAN+rVV10": 2.17, "PBEsol": 1.91, "RPBE": 1.86}, {"member": "CoTi (Co site)", "note": "Its own record lists a doubt.", "r²SCAN": 0.63, "r²SCAN+rVV10": 0.67, "PBEsol": 0.74, "RPBE": 0.75}, {"member": "CoTi (Ti site)", "note": "That vacancy isn't a plain one: when alone a host atom takes another element's site, and with the guest a host atom takes another element's site. Its own record lists a doubt.", "r²SCAN": 0.54, "r²SCAN+rVV10": 0.59, "PBEsol": 0.71, "RPBE": 0.7}, {"member": "NiAl (Al site)", "note": "That vacancy isn't a plain one: when alone a host atom takes another element's site, and with the guest a host atom takes another element's site.", "r²SCAN": 1.55, "r²SCAN+rVV10": 1.59, "PBEsol": 1.49, "RPBE": 1.35}, {"member": "NiAl (Ni site)", "r²SCAN": 1.52, "r²SCAN+rVV10": 1.56, "PBEsol": 1.47, "RPBE": 1.32}, {"member": "Ni₂Al₃ (Al site)", "note": "Al has 2 kinds of site, and its lowest vacancy found is on the Wyckoff site 1a alone, and on the site 2d with the guest, so the binding energy includes that move. That vacancy isn't a plain one: with the guest a host atom takes another element's site.", "r²SCAN": 0.77, "r²SCAN+rVV10": 0.77, "PBEsol": 0.83, "RPBE": 0.68}, {"member": "Ni₂Al₃ (Ni site)", "r²SCAN": 1.11, "r²SCAN+rVV10": 1.09, "PBEsol": 0.97, "RPBE": 0.95}, {"member": "Ni₃Al (Al site)", "note": "Its own record lists a doubt.", "r²SCAN": 1.13, "r²SCAN+rVV10": 1.14, "PBEsol": 1.13}, {"member": "Ni₃Al (Ni site)", "note": "Its own record lists a doubt.", "r²SCAN": 1.24, "r²SCAN+rVV10": 1.3, "PBEsol": 1.35, "RPBE": 1.15}, {"member": "CuAl₂ (Al site)", "r²SCAN": 0.29, "r²SCAN+rVV10": 0.28, "PBEsol": 0.29, "RPBE": 0.37}, {"member": "CuAl₂ (Cu site)", "r²SCAN": 0.12, "r²SCAN+rVV10": 0.12, "PBEsol": 0.11, "RPBE": 0.1}, {"member": "NbAl₃ (Al site)", "note": "Al has 2 kinds of site, and its lowest vacancy found is on the Wyckoff site 2b alone, and on the site 4d with the guest, so the binding energy includes that move.", "r²SCAN": 0.61, "r²SCAN+rVV10": 0.61, "PBEsol": 0.58, "RPBE": 0.56}, {"member": "NbAl₃ (Nb site)", "r²SCAN": 1.97, "r²SCAN+rVV10": 1.97, "PBEsol": 1.83, "RPBE": 1.85}, {"member": "Mo₃Al (Al site)", "r²SCAN": 1.71, "r²SCAN+rVV10": 1.77, "PBEsol": 1.77, "RPBE": 1.65}, {"member": "Mo₃Al (Mo site)", "r²SCAN": 2.18, "r²SCAN+rVV10": 2.25, "PBEsol": 2.19, "RPBE": 2.06}, {"member": "RuAl (Al site)", "note": "That vacancy isn't a plain one: when alone a host atom takes another element's site, and with the guest a host atom takes another element's site.", "PBEsol": 1.02}, {"member": "RuAl (Ru site)", "r²SCAN": 0.98, "r²SCAN+rVV10": 0.97, "PBEsol": 0.95, "RPBE": 0.98}, {"member": "RuTi (Ru site)", "r²SCAN": 2.54, "r²SCAN+rVV10": 2.61, "PBEsol": 2.54, "RPBE": 2.39}, {"member": "RuTi (Ti site)", "note": "That vacancy isn't a plain one: with the guest a host atom takes another element's site.", "r²SCAN": 1.23, "r²SCAN+rVV10": 1.33, "PBEsol": 1.3, "RPBE": 1.18}, {"member": "Ru₂Al₃ (Al site)", "note": "Al has 2 kinds of site, and its lowest vacancy found is on the Wyckoff site 4e with or without the guest. That vacancy isn't a plain one: with the guest a host atom takes another element's site.", "r²SCAN": 1.2, "r²SCAN+rVV10": 1.23, "PBEsol": 1.22, "RPBE": 1.08}, {"member": "Ru₂Al₃ (Ru site)", "r²SCAN": 2.68, "r²SCAN+rVV10": 2.71, "PBEsol": 2.53, "RPBE": 2.45}, {"member": "RhAl (Al site)", "note": "That vacancy isn't a plain one: with the guest a host atom takes another element's site. Its own record lists a doubt.", "r²SCAN": 0.18, "r²SCAN+rVV10": 0.28, "PBEsol": 0.56, "RPBE": 0.18}, {"member": "RhAl (Rh site)", "note": "Its own record lists a doubt.", "r²SCAN": 2.38, "r²SCAN+rVV10": 2.47, "PBEsol": 2.47, "RPBE": 2.13}, {"member": "IrAl (Al site)", "note": "That vacancy isn't a plain one: with the guest a host atom takes another element's site. Its own record lists a doubt.", "r²SCAN+rVV10": 0.59, "PBEsol": 0.76}, {"member": "IrAl (Ir site)", "note": "Its own record lists a doubt.", "r²SCAN": 2.79, "r²SCAN+rVV10": 2.85, "PBEsol": 2.67, "RPBE": 2.47}, {"member": "PtAl₂ (Al site)", "note": "In the lowest interstitial at least one of the host's atoms has left its own site, which may take a high barrier. The values assume that such an atom stays near, though it may go off altogether and leave the guest with a vacancy. By the quicker settings, the guest in the undisturbed crystal lies about 0.7 eV higher, and would have a higher solution energy, a stronger binding to vacancies and perhaps a lower barrier, by up to that much. That vacancy isn't a plain one: with the guest a host atom takes another element's site. Its own record lists a doubt.", "r²SCAN": 0.29, "r²SCAN+rVV10": 0.34, "PBEsol": 0.38, "RPBE": 0.32}, {"member": "PtAl₂ (Pt site)", "note": "In the lowest interstitial at least one of the host's atoms has left its own site, which may take a high barrier. The values assume that such an atom stays near, though it may go off altogether and leave the guest with a vacancy. By the quicker settings, the guest in the undisturbed crystal lies about 0.7 eV higher, and would have a higher solution energy, a stronger binding to vacancies and perhaps a lower barrier, by up to that much. Its own record lists a doubt.", "r²SCAN": 1.8, "r²SCAN+rVV10": 1.75, "PBEsol": 1.55, "RPBE": 1.69}, {"member": "AuAl₂ (Al site)", "note": "That vacancy isn't a plain one: with the guest a host atom takes another element's site.", "r²SCAN": 0.94, "PBEsol": 1.16, "RPBE": 0.89}, {"member": "AuAl₂ (Au site)", "r²SCAN": 2.02, "r²SCAN+rVV10": 2.04, "PBEsol": 1.92, "RPBE": 1.72}]}]}